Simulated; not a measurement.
{"series": "Wet etching of SiH₂(GeH₃)–GeH₃ by HF", "what_changes": "the number of explicit waters", "about": "These values are gathered from the members' own records, and the series may have further members that aren't given here. A pair of members is compared in the methods that have both. The methods disagree on it if two put it in opposite orders, each by more than any stated margin, and it's otherwise too close to tell if one is within that margin. Signs are counted likewise. A percentage is null where the mean size is within the margin. Agreement between methods doesn't show that they're right.", "quantities": [{"quantity": "the free-energy barrier at 25 °C, in kJ/mol, as the largest rise from the separate reactants, their complex or an intermediate", "methods_and_checks": ["Each cluster is a free molecule, whose name gives the bond that breaks after a dash, or as atoms 1 and 2 of its SMILES, and one step's rate isn't a film's etch rate. The functionals' values are def2-TZVPD single points by PySCF 2.15.1, in SMD water unless another continuum is named, on B3LYP-D4's structures, which a learned potential proposed, and with B3LYP-D4's vibrations. Any CCSD(T) is Psi4 1.11's DLPNO, with MP2's correction to the basis limit and ωB97M-V's solvation. The separate reactants are the cluster alone, and the etchant with its waters, each at 1 mol/L but for water, which is pure. Every method's barrier is along the path whose top is the lowest found by ωB97M-V, though it may start from a minimum beside that path, and every method's highest free energy is on that same path, which needn't be the lowest by the other methods. These calculations missed their check against measurements. ωB97M-V's barriers are 13 kJ/mol (17%) off on average for molecules in water, and order 49 of 53 clearly different pairs rightly, but its differences are about as far off as the measured ones are large. Against films' etch rates it's 27 kJ/mol (30%) off for Si, Ge and their compounds, and 44 (54%) too low for metals' oxides. It orders only 24 of 35 clear pairs of films rightly, and wrongly makes nitride faster than silica in dilute HF, and Ge slower than Si in H₂O₂."], "members": [{"member": "no further water molecules", "note": "Direct.", "ωB97M-V": 187.9, "PBE0-D3(BJ)": 186.6, "r²SCAN-D4": 174.1, "LC-ωPBE-D3(BJ)": 190.0, "CCSD(T)": 202.6, "ωB97M-V in C-PCM": 199.8}, {"member": "1 further water molecule", "note": "Associative. Its record lists a doubt.", "ωB97M-V": 133.9, "PBE0-D3(BJ)": 139.1, "r²SCAN-D4": 133.3, "LC-ωPBE-D3(BJ)": 153.2, "CCSD(T)": 145.7, "ωB97M-V in C-PCM": 161.7}, {"member": "2 further water molecules", "note": "Associative.", "ωB97M-V": 105.4, "PBE0-D3(BJ)": 107.5, "r²SCAN-D4": 100.3, "LC-ωPBE-D3(BJ)": 118.9, "ωB97M-V in C-PCM": 128.9}, {"member": "3 further water molecules", "note": "Associative.", "ωB97M-V": 91.3, "PBE0-D3(BJ)": 94.5, "r²SCAN-D4": 90.7, "LC-ωPBE-D3(BJ)": 104.0, "CCSD(T)": 104.1, "ωB97M-V in C-PCM": 108.5}, {"member": "4 further water molecules", "note": "Associative. Its record lists a doubt.", "ωB97M-V": 92.5, "PBE0-D3(BJ)": 101.0, "r²SCAN-D4": 94.3, "LC-ωPBE-D3(BJ)": 114.3, "ωB97M-V in C-PCM": 109.5}, {"member": "6 further water molecules", "note": "Associative. Its record lists a doubt.", "ωB97M-V": 87.2, "PBE0-D3(BJ)": 98.3, "r²SCAN-D4": 90.8, "LC-ωPBE-D3(BJ)": 110.6, "ωB97M-V in C-PCM": 103.1}], "agreement": {"margin": 4.0, "all methods": {"on_each_member's_sign": {"agree": 6, "disagree": 0}, "on_each_pair's_order": {"agree": 12, "disagree": 1, "too_close_to_tell": 2}}, "PBE0-D3(BJ) against ωB97M-V": {"on_each_member's_sign": {"agree": 6, "disagree": 0}, "on_each_pair's_order": {"agree": 12, "disagree": 0, "too_close_to_tell": 3}, "mean_difference": 4.8, "mean_absolute_difference_as_percent_of_the_mean_size": 4.5, "mean_absolute_difference_in_changes_between_members_as_percent_of_their_mean_size": 12.9}, "r²SCAN-D4 against ωB97M-V": {"on_each_member's_sign": {"agree": 6, "disagree": 0}, "on_each_pair's_order": {"agree": 12, "disagree": 0, "too_close_to_tell": 3}, "mean_difference": -2.45, "mean_absolute_difference_as_percent_of_the_mean_size": 3.7, "mean_absolute_difference_in_changes_between_members_as_percent_of_their_mean_size": 16.7}, "LC-ωPBE-D3(BJ) against ωB97M-V": {"on_each_member's_sign": {"agree": 6, "disagree": 0}, "on_each_pair's_order": {"agree": 12, "disagree": 1, "too_close_to_tell": 2}, "mean_difference": 15.5, "mean_absolute_difference_as_percent_of_the_mean_size": 13.3, "mean_absolute_difference_in_changes_between_members_as_percent_of_their_mean_size": 21.7}, "ωB97M-V in C-PCM against ωB97M-V": {"on_each_member's_sign": {"agree": 6, "disagree": 0}, "on_each_pair's_order": {"agree": 14, "disagree": 0, "too_close_to_tell": 1}, "mean_difference": 18.9, "mean_absolute_difference_as_percent_of_the_mean_size": 16.2, "mean_absolute_difference_in_changes_between_members_as_percent_of_their_mean_size": 15.9}, "CCSD(T) against ωB97M-V": {"on_each_member's_sign": {"agree": 3, "disagree": 0}, "on_each_pair's_order": {"agree": 3, "disagree": 0}, "mean_difference": 13.1, "mean_absolute_difference_as_percent_of_the_mean_size": 9.5, "mean_absolute_difference_in_changes_between_members_as_percent_of_their_mean_size": 3.0}}}, {"quantity": "the path's highest free energy above the separate reactants at 25 °C, in kJ/mol", "methods_and_checks": ["Each cluster is a free molecule, whose name gives the bond that breaks after a dash, or as atoms 1 and 2 of its SMILES, and one step's rate isn't a film's etch rate. The functionals' values are def2-TZVPD single points by PySCF 2.15.1, in SMD water unless another continuum is named, on B3LYP-D4's structures, which a learned potential proposed, and with B3LYP-D4's vibrations. Any CCSD(T) is Psi4 1.11's DLPNO, with MP2's correction to the basis limit and ωB97M-V's solvation. The separate reactants are the cluster alone, and the etchant with its waters, each at 1 mol/L but for water, which is pure. Every method's barrier is along the path whose top is the lowest found by ωB97M-V, though it may start from a minimum beside that path, and every method's highest free energy is on that same path, which needn't be the lowest by the other methods. These calculations missed their check against measurements. ωB97M-V's barriers are 13 kJ/mol (17%) off on average for molecules in water, and order 49 of 53 clearly different pairs rightly, but its differences are about as far off as the measured ones are large. Against films' etch rates it's 27 kJ/mol (30%) off for Si, Ge and their compounds, and 44 (54%) too low for metals' oxides. It orders only 24 of 35 clear pairs of films rightly, and wrongly makes nitride faster than silica in dilute HF, and Ge slower than Si in H₂O₂."], "members": [{"member": "no further water molecules", "ωB97M-V": 187.9, "PBE0-D3(BJ)": 186.6, "r²SCAN-D4": 174.1, "LC-ωPBE-D3(BJ)": 190.0, "CCSD(T)": 202.6, "ωB97M-V in C-PCM": 199.8}, {"member": "1 further water molecule", "ωB97M-V": 133.9, "PBE0-D3(BJ)": 139.1, "r²SCAN-D4": 133.3, "LC-ωPBE-D3(BJ)": 153.2, "CCSD(T)": 145.7, "ωB97M-V in C-PCM": 161.7}, {"member": "2 further water molecules", "ωB97M-V": 105.4, "PBE0-D3(BJ)": 107.5, "r²SCAN-D4": 100.3, "LC-ωPBE-D3(BJ)": 118.9, "ωB97M-V in C-PCM": 128.9}, {"member": "3 further water molecules", "ωB97M-V": 91.3, "PBE0-D3(BJ)": 94.5, "r²SCAN-D4": 90.7, "LC-ωPBE-D3(BJ)": 104.0, "CCSD(T)": 104.1, "ωB97M-V in C-PCM": 108.5}, {"member": "4 further water molecules", "ωB97M-V": 92.5, "PBE0-D3(BJ)": 101.0, "r²SCAN-D4": 94.3, "LC-ωPBE-D3(BJ)": 114.3, "ωB97M-V in C-PCM": 109.5}, {"member": "6 further water molecules", "ωB97M-V": 87.2, "PBE0-D3(BJ)": 98.3, "r²SCAN-D4": 90.8, "LC-ωPBE-D3(BJ)": 110.6, "ωB97M-V in C-PCM": 103.1}], "agreement": {"margin": 4.0, "all methods": {"on_each_member's_sign": {"agree": 6, "disagree": 0}, "on_each_pair's_order": {"agree": 12, "disagree": 1, "too_close_to_tell": 2}}, "PBE0-D3(BJ) against ωB97M-V": {"on_each_member's_sign": {"agree": 6, "disagree": 0}, "on_each_pair's_order": {"agree": 12, "disagree": 0, "too_close_to_tell": 3}, "mean_difference": 4.8, "mean_absolute_difference_as_percent_of_the_mean_size": 4.5, "mean_absolute_difference_in_changes_between_members_as_percent_of_their_mean_size": 12.9}, "r²SCAN-D4 against ωB97M-V": {"on_each_member's_sign": {"agree": 6, "disagree": 0}, "on_each_pair's_order": {"agree": 12, "disagree": 0, "too_close_to_tell": 3}, "mean_difference": -2.45, "mean_absolute_difference_as_percent_of_the_mean_size": 3.7, "mean_absolute_difference_in_changes_between_members_as_percent_of_their_mean_size": 16.7}, "LC-ωPBE-D3(BJ) against ωB97M-V": {"on_each_member's_sign": {"agree": 6, "disagree": 0}, "on_each_pair's_order": {"agree": 12, "disagree": 1, "too_close_to_tell": 2}, "mean_difference": 15.5, "mean_absolute_difference_as_percent_of_the_mean_size": 13.3, "mean_absolute_difference_in_changes_between_members_as_percent_of_their_mean_size": 21.7}, "ωB97M-V in C-PCM against ωB97M-V": {"on_each_member's_sign": {"agree": 6, "disagree": 0}, "on_each_pair's_order": {"agree": 14, "disagree": 0, "too_close_to_tell": 1}, "mean_difference": 18.9, "mean_absolute_difference_as_percent_of_the_mean_size": 16.2, "mean_absolute_difference_in_changes_between_members_as_percent_of_their_mean_size": 15.9}, "CCSD(T) against ωB97M-V": {"on_each_member's_sign": {"agree": 3, "disagree": 0}, "on_each_pair's_order": {"agree": 3, "disagree": 0}, "mean_difference": 13.1, "mean_absolute_difference_as_percent_of_the_mean_size": 9.5, "mean_absolute_difference_in_changes_between_members_as_percent_of_their_mean_size": 3.0}}}]}